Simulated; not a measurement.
{"series": "Selective deposition: HfCl₄ [hafnium tetrachloride] on a layer of toluidine [p-toluidine] on each surface", "what_changes": "the surface", "about": "These values are gathered from the members' own records, and the series may have further members that aren't given here. A pair of members is compared in the methods that have both. The methods disagree on it if two put it in opposite orders, each by more than any stated margin, and it's otherwise too close to tell if one is within that margin. Signs are counted likewise. A percentage is null where the mean size is within the margin. Agreement between methods doesn't show that they're right.", "quantities": [{"quantity": "the whole precursor's adsorption energy on the full layer, in eV", "methods_and_checks": ["Plane-wave PAW DFT on slabs in the DFT code. Learned potentials proposed the structures, r²SCAN+rVV10 converged them, and any other method is a single point on those. Energies have no zero-point terms. Each member has the fastest of its searched reactions, by transition-state theory at 250 °C and 10 Pa, so the sort can change along the series. A product can fall back until its by-product leaves, or until a further step uses it up, which is assumed to take a second. An H atom that splits off an arriving molecule on a metal is assumed not to return. The layer is one packing in a small periodic cell, on an ideal slab, and a missing molecule repeats in every cell. A real layer has a range of gaps, and boundaries and dirt, and can spread aside to make room. A co-reactant can also change it, as by hydrolysing a silane's remaining ligands. So these numbers don't say whether a real film grows. No barrier in a layer has been checked against a measurement. Forty cases on layers were searched again, from another seed and with twice the effort. In r²SCAN+rVV10, 76 bound states moved by 0.06 eV on average (5% of the binding), and three were lower by 0.2 to 0.9 eV. 126 reactions' tops moved by 0.15 eV (13% of their mean distance from the gas's level): 12 were lower by 0.2 to 1.3 eV, and 14 higher by 0.2 to 1.0. So the fastest rate at 250 °C moved over a hundredfold on 17 of 75 faces. Both searches share their potentials and their rules for sites, and can miss the same path. These are calculated steps on ideal slabs, and no forecast of whether or where a film grows, even where the methods agree. A rule that we built on such steps called 22 of 50 published cases of selective deposition rightly (44%), where always saying “no selectivity” gets 25."], "members": [{"member": "amorphous HfO₂ with 6.7 OH per nm²", "r²SCAN+rVV10": -0.39, "rev-vdW-DF2": -0.35, "optB88-vdW": -0.53, "HSE06-D3(BJ)": -0.5, "ωB97M-V": -0.45}, {"member": "bare Cu(111)", "r²SCAN+rVV10": -0.35, "rev-vdW-DF2": -0.31, "optB88-vdW": -0.47}, {"member": "bare Ru(0001)", "r²SCAN+rVV10": -1.13, "rev-vdW-DF2": -0.87, "optB88-vdW": -1.07}, {"member": "bare W(110)", "r²SCAN+rVV10": -1.4, "rev-vdW-DF2": -1.16, "optB88-vdW": -1.32}], "agreement": {"margin": 0.1, "all methods": {"on_each_member's_sign": {"agree": 4, "disagree": 0}, "on_each_pair's_order": {"agree": 5, "disagree": 0, "too_close_to_tell": 1}}, "rev-vdW-DF2 against r²SCAN+rVV10": {"on_each_member's_sign": {"agree": 4, "disagree": 0}, "on_each_pair's_order": {"agree": 5, "disagree": 0, "too_close_to_tell": 1}, "mean_difference": 0.145, "mean_absolute_difference_as_percent_of_the_mean_size": 17.7, "mean_absolute_difference_in_changes_between_members_as_percent_of_their_mean_size": 22.1}, "optB88-vdW against r²SCAN+rVV10": {"on_each_member's_sign": {"agree": 4, "disagree": 0}, "on_each_pair's_order": {"agree": 5, "disagree": 0, "too_close_to_tell": 1}, "mean_difference": -0.03, "mean_absolute_difference_as_percent_of_the_mean_size": 12.2, "mean_absolute_difference_in_changes_between_members_as_percent_of_their_mean_size": 21.6}}}, {"quantity": "the energy of the fastest reaction's top on the full layer, from the reactants, in eV"}, {"quantity": "the whole precursor's adsorption energy on the layer with one molecule missing, in eV", "methods_and_checks": ["Plane-wave PAW DFT on slabs in the DFT code. Learned potentials proposed the structures, r²SCAN+rVV10 converged them, and any other method is a single point on those. Energies have no zero-point terms. Each member has the fastest of its searched reactions, by transition-state theory at 250 °C and 10 Pa, so the sort can change along the series. A product can fall back until its by-product leaves, or until a further step uses it up, which is assumed to take a second. An H atom that splits off an arriving molecule on a metal is assumed not to return. The layer is one packing in a small periodic cell, on an ideal slab, and a missing molecule repeats in every cell. A real layer has a range of gaps, and boundaries and dirt, and can spread aside to make room. A co-reactant can also change it, as by hydrolysing a silane's remaining ligands. So these numbers don't say whether a real film grows. No barrier in a layer has been checked against a measurement. Forty cases on layers were searched again, from another seed and with twice the effort. In r²SCAN+rVV10, 76 bound states moved by 0.06 eV on average (5% of the binding), and three were lower by 0.2 to 0.9 eV. 126 reactions' tops moved by 0.15 eV (13% of their mean distance from the gas's level): 12 were lower by 0.2 to 1.3 eV, and 14 higher by 0.2 to 1.0. So the fastest rate at 250 °C moved over a hundredfold on 17 of 75 faces. Both searches share their potentials and their rules for sites, and can miss the same path. These are calculated steps on ideal slabs, and no forecast of whether or where a film grows, even where the methods agree. A rule that we built on such steps called 22 of 50 published cases of selective deposition rightly (44%), where always saying “no selectivity” gets 25."], "members": [{"member": "amorphous HfO₂ with 6.7 OH per nm²", "note": "It binds more strongly beyond a barrier to its entry.", "r²SCAN+rVV10": -0.9, "rev-vdW-DF2": -0.46, "optB88-vdW": -0.72, "HSE06-D3(BJ)": -1.02, "ωB97M-V": -1.22}, {"member": "bare Cu(111)", "note": "It binds more strongly beyond a barrier to its entry.", "r²SCAN+rVV10": -0.55, "rev-vdW-DF2": -0.44, "optB88-vdW": -0.64}, {"member": "bare Ru(0001)", "r²SCAN+rVV10": -3.1, "rev-vdW-DF2": -2.63, "optB88-vdW": -2.64}, {"member": "bare W(110)", "r²SCAN+rVV10": -3.63, "rev-vdW-DF2": -3.23, "optB88-vdW": -3.23}], "agreement": {"margin": 0.1, "all methods": {"on_each_member's_sign": {"agree": 4, "disagree": 0}, "on_each_pair's_order": {"agree": 5, "disagree": 0, "too_close_to_tell": 1}}, "rev-vdW-DF2 against r²SCAN+rVV10": {"on_each_member's_sign": {"agree": 4, "disagree": 0}, "on_each_pair's_order": {"agree": 5, "disagree": 0, "too_close_to_tell": 1}, "mean_difference": 0.355, "mean_absolute_difference_as_percent_of_the_mean_size": 17.4, "mean_absolute_difference_in_changes_between_members_as_percent_of_their_mean_size": 9.8}, "optB88-vdW against r²SCAN+rVV10": {"on_each_member's_sign": {"agree": 4, "disagree": 0}, "on_each_pair's_order": {"agree": 5, "disagree": 0, "too_close_to_tell": 1}, "mean_difference": 0.237, "mean_absolute_difference_as_percent_of_the_mean_size": 13.8, "mean_absolute_difference_in_changes_between_members_as_percent_of_their_mean_size": 16.3}}}, {"quantity": "the energy of the fastest reaction's top on the layer with one molecule missing, from the reactants, in eV"}]}